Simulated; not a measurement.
{"material": "C2/m Gd₃BiO₃(100) on F-43m TiCoSb(110)", "family": "junctions of semiconductors and insulators", "design": {"substrate": "TiCoSb", "film": "Gd3BiO3", "fit": 1}, "method": "One abrupt interface between two stoichiometric slabs in vacuum, at 0 K, with the film strained to the substrate. Indices are on the axes of each space group's standard setting. Each crystal was relaxed beforehand in r²SCAN+rVV10 in VASP. The learned potential PET-MAD ranked its faces and endings, and with D3 chose the arrangement, and but for magnetic metals and some other magnets set the film's thinning and inner displacements and each slab's far face, which DFT holds as they are. r²SCAN+rVV10 in our DFT code (PAW, 480 eV, dipole correction) relaxed up to 6 Å on each side of the interface, and the same atoms of each slab alone, for up to three pairs of endings. The values are those of the pair with the highest work of separation less the cost of its two cuts, which is the potential's less what the bare slabs gain in DFT. Band edges are those of the unstrained bulk crystals in HSE06, plus any spin–orbit shift from r²SCAN in VASP, lined up by the atoms' potentials in each slab's middle, and followed to the interface along any field there.", "check_against_measurements": {"summary": "The valence offsets were compared with published measurements on 103 pairs, whatever face was measured, and the conduction offsets on 40, many of them derived from measured gaps. They were 0.91 and 0.93 eV off (root mean square). Half of the valence offsets were within 0.38 eV, but 19 missed by over 1 eV, and the worst by 3.9 eV. Sorted afterwards, those with a face that is said to be made neutral by a partly filled plane, or with a warning of a field, did no better than predicting no change, and those with a gap of over 6 eV were about 1.2 eV off. The work and the dipole are unchecked. About a fifth of the library was added after this comparison: most of its magnets, ordered alloys and semimetals, every crystal of over 24 atoms, and those with Pr, Nd or a noble gas.", "properties": {"valence offset": {"bar": "missed, with a mean error in a change of 0.92 eV, against a bar of 0.35 and 1.76 for predicting no change", "least_change_taken_as_resolved": "0.95 eV"}, "conduction offset": {"bar": "missed, with a mean error in a change of 0.70 eV, against a bar of 0.35 and 1.42 for predicting no change", "least_change_taken_as_resolved": "0.95 eV"}}}, "known_limit": "Where our DFT code holds a lanthanide's 4f shell in the core, it uses pslibrary's PAW files with an added f projector. That projector was set by agreement with VASP, so a repeat in VASP isn't wholly independent. Our DFT code often warns that a k-mesh, which is shifted off Γ, lacks the crystal's symmetry. For 107 bulk crystals with that warning, the HSE06 gaps were within 0.1 eV of VASP's. Its effect on the slabs is untested.", "warnings": ["Spin–orbit coupling may close or invert Gd₃BiO₃'s gap, which these edges don't allow for, so they may be out by a few tenths of an eV.", "The 4f electrons of Gd are held in the core, as for a trivalent atom, by pslibrary's PAW files with an added f projector that was set by agreement with VASP.", "Nothing tests how far the two crystals would react in time, or whether this interface could be grown. Other faces, endings or oxygen contents can give very different values."], "caution": "Some of these results are doubtful; see the notes after them.", "substrate": {"formula": "TiCoSb", "space_group": "F-43m", "lattice_lengths_A": [5.84, 5.84, 5.84], "face": "(110)", "cells_in_the_ending": 1, "outer_planes_before_relaxing": "TiCoSb, TiCoSb at 2.1 Å", "on_the_relaxed_bare_face": "each element's outermost atom lies at a depth of 0.0 Å for Sb, 0.4 Å for Ti and 0.4 Å for Co", "hse06_gap_eV": 1.4, "r2scan_rvv10_gap_without_spin_orbit_coupling_eV": 1.21, "spin_orbit_coupling_included": true, "bare_ionisation_energy_eV": 4.84, "bare_electron_affinity_eV": 3.44}, "film": {"formula": "Gd3BiO3", "space_group": "C2/m", "lattice_lengths_A": [13.196, 3.935, 11.794], "face": "(100)", "cells_in_the_ending": 1, "outer_planes_before_relaxing": "O, Gd₂Bi at 0.7 Å, GdO at 1.1 Å, O at 1.5 Å", "on_the_relaxed_bare_face": "each element's outermost atom lies at a depth of 0.0 Å for O, 0.4 Å for Bi and 0.6 Å for Gd", "note": "The lattice lengths are the unstrained crystal's, and the bare levels the strained film's.", "hse06_gap_eV": 0.62, "r2scan_rvv10_gap_without_spin_orbit_coupling_eV": 0.48, "spin_orbit_coupling_included": true, "bare_ionisation_energy_eV": 2.56, "bare_electron_affinity_eV": 1.94}, "fit": "1 cell of Gd₃BiO₃(100) on 2 of TiCoSb(110), with [010] along [1-10], in 48.2 Å² and 122 atoms; the film is strained by +4.9% and −1.0% in the plane and −2.6% along its normal", "values": {"valence_offset_eV": 0.96, "conduction_offset_eV": 0.19, "work_of_separation_J_per_m2": 2.05, "shortest_distance_across_A": 1.94, "interface_dipole_eV": -1.31, "alignment": "staggered (type II), with the lower conduction edge in TiCoSb and the higher valence edge in Gd₃BiO₃"}, "standard_errors": {}, "definitions": {"valence_offset_eV": "The film's valence edge less the substrate's.", "conduction_offset_eV": "The film's conduction edge less the substrate's.", "work_of_separation_J_per_m2": "The energy to part the interface into two relaxed slabs, with the film still strained.", "shortest_distance_across_A": "The shortest distance between an atom of the substrate and one of the film.", "interface_dipole_eV": "How far joining raises the film's levels against the substrate's, from where a common vacuum level puts them."}, "search": ["the learned potential PET-MAD, with D3's dispersion, relaxed 32 placings, and has a work of separation of 2.31 J/m² for this one", "TiCoSb ends, before relaxing and in one cell of its face, in TiCoSb, TiCoSb at 2.1 Å", "Gd₃BiO₃ ends, before relaxing and in one cell of its face, in O, Gd₂Bi at 0.7 Å, GdO at 1.1 Å, O at 1.5 Å", "the potential has no spin, and was given Y in place of Gd"], "other_endings": [], "bonding": "shortest distance across 1.94 Å (O–Ti, the film's atom first); contacts within 1.17 times their covalent radii and 0.7 Å of both atoms' shortest: O–Ti 2.1 per nm² at 1.94 Å, Bi–Co 2.1 per nm² at 2.68 Å, Gd–Sb 4.1 per nm² at 3.00–3.02 Å, Gd–Co 2.1 per nm² at 3.02 Å, Bi–Ti 4.1 per nm² at 3.14–3.15 Å, Gd–Ti 2.1 per nm² at 3.61 Å", "structure": {"cell_A": [[4.129, 0.0, 0.0], [0.0, 11.679, 0.0], [0.0, 0.0, 57.6]], "symbols": "Ti Co Sb Ti Co Sb Ti Co Sb Ti Co Sb Ti Co Sb Ti Co Sb Ti Co Sb Ti Co Sb Ti Co Sb Ti Co Sb Ti Co Sb Ti Co Sb Ti Co Sb Ti Co Sb Ti Co Sb Ti Co Sb Ti Co Sb Ti Co Sb Ti Co Sb Ti Co Sb Ti Co Sb Ti Co Sb O Bi Gd Gd Gd O O O O Gd Gd Gd Bi O O Bi Gd Gd Gd O O O O Gd Gd Gd Bi O O Bi Gd Gd Gd O O O O Gd Gd Gd Bi O O Bi Gd Gd Gd O O O O Gd Gd Gd Bi O", "substrate_atoms": 66, "positions_from_the_learned_potential_A": [[4.13, 11.59, 7.25], [2.06, 4.3, 7.28], [4.13, 2.81, 6.94], [2.07, 2.92, 9.1], [4.13, 1.41, 9.16], [2.06, 11.68, 9.21], [0.0, 11.67, 11.24], [2.06, 4.37, 11.25], [4.13, 2.91, 11.2], [2.06, 2.92, 13.28], [0.0, 1.46, 13.28], [2.06, 0.0, 13.28], [0.0, 0.0, 15.34], [2.06, 4.38, 15.34], [0.0, 2.92, 15.34], [2.06, 2.92, 17.41], [0.0, 1.46, 17.41], [2.06, 0.0, 17.41], [0.0, 0.0, 19.47], [2.06, 4.38, 19.47], [0.0, 2.92, 19.47], [2.06, 2.92, 21.54], [0.0, 1.46, 21.54], [2.06, 0.0, 21.54], [0.0, 11.67, 23.6], [2.06, 4.38, 23.58], [4.13, 2.92, 23.57], [2.07, 2.91, 25.61], [0.0, 1.42, 25.56], [2.07, 11.68, 25.66], [0.01, 11.56, 27.86], [2.06, 4.37, 27.68], [4.13, 2.87, 27.58], [4.13, 5.75, 7.25], [2.06, 10.14, 7.28], [4.13, 8.65, 6.94], [2.07, 8.76, 9.1], [4.13, 7.25, 9.16], [2.06, 5.84, 9.21], [0.0, 5.83, 11.24], [2.06, 10.21, 11.25], [4.13, 8.75, 11.2], [2.06, 8.76, 13.28], [0.0, 7.3, 13.28], [2.06, 5.84, 13.28], [0.0, 5.84, 15.34], [2.06, 10.22, 15.34], [0.0, 8.76, 15.34], [2.06, 8.76, 17.41], [0.0, 7.3, 17.41], [2.06, 5.84, 17.41], [0.0, 5.84, 19.47], [2.06, 10.22, 19.47], [0.0, 8.76, 19.47], [2.06, 8.76, 21.54], [0.0, 7.3, 21.54], [2.06, 5.84, 21.54], [0.0, 5.84, 23.6], [2.06, 10.2, 23.58], [4.13, 8.76, 23.59], [2.07, 8.73, 25.63], [0.0, 7.25, 25.62], [2.07, 5.82, 25.68], [0.0, 5.76, 27.8], [2.06, 10.23, 27.64], [4.13, 8.7, 27.68], [0.02, 7.01, 50.66], [2.09, 1.88, 50.46], [0.02, 4.85, 50.07], [0.02, 11.01, 50.03], [2.08, 7.59, 49.91], [2.08, 9.93, 49.76], [2.08, 5.43, 49.43], [0.02, 4.14, 48.01], [0.02, 11.31, 47.85], [0.02, 1.99, 47.67], [2.08, 10.21, 47.41], [2.08, 4.84, 47.24], [0.02, 7.73, 47.29], [2.08, 2.4, 46.71], [2.08, 10.26, 45.2], [0.02, 4.92, 44.59], [2.08, 7.9, 44.61], [2.08, 2.35, 44.48], [0.02, 10.69, 44.21], [0.02, 1.34, 44.17], [0.02, 8.56, 43.81], [2.08, 7.21, 42.47], [2.08, 2.76, 42.09], [2.08, 5.08, 42.06], [0.02, 1.74, 41.78], [0.02, 7.87, 41.66], [2.08, 10.85, 41.67], [0.02, 5.52, 41.06], [0.02, 1.71, 39.56], [2.09, 8.05, 38.95], [0.02, 11.03, 38.97], [0.02, 5.48, 38.84], [2.08, 2.14, 38.57], [2.08, 4.46, 38.53], [2.08, 0.01, 38.16], [0.02, 10.34, 36.82], [0.02, 5.88, 36.44], [0.02, 8.21, 36.42], [2.08, 4.87, 36.14], [2.08, 11.0, 36.02], [0.02, 2.3, 36.03], [2.08, 8.65, 35.42], [2.08, 4.89, 33.91], [0.02, 11.17, 33.3], [2.08, 2.31, 33.31], [2.07, 8.62, 33.23], [0.01, 5.23, 32.99], [0.02, 7.51, 32.86], [0.01, 3.1, 32.59], [2.08, 1.71, 31.13], [2.08, 8.93, 31.03], [2.08, 11.18, 30.5], [0.01, 8.02, 30.59], [0.01, 2.36, 30.51], [2.07, 5.45, 30.11], [0.01, 0.18, 29.78]], "relaxed_positions_A": [[4.13, 11.59, 7.25], [2.06, 4.3, 7.28], [4.13, 2.81, 6.94], [2.07, 2.92, 9.1], [4.13, 1.41, 9.16], [2.06, 11.68, 9.21], [0.0, 11.67, 11.24], [2.06, 4.37, 11.25], [4.13, 2.91, 11.2], [2.06, 2.92, 13.28], [0.0, 1.46, 13.28], [2.06, 0.0, 13.28], [0.0, 0.0, 15.34], [2.06, 4.38, 15.34], [0.0, 2.92, 15.34], [2.06, 2.92, 17.41], [0.0, 1.46, 17.41], [2.06, 0.0, 17.41], [0.0, 0.0, 19.47], [2.06, 4.38, 19.47], [0.0, 2.92, 19.47], [2.06, 2.92, 21.54], [0.0, 1.46, 21.54], [2.06, 0.0, 21.54], [0.0, 11.66, 23.61], [2.06, 4.38, 23.61], [4.13, 2.92, 23.57], [2.06, 2.9, 25.6], [0.0, 1.44, 25.58], [2.07, 11.69, 25.67], [0.0, 11.58, 27.84], [2.06, 4.38, 27.75], [4.13, 2.94, 27.55], [4.13, 5.75, 7.25], [2.06, 10.14, 7.28], [4.13, 8.65, 6.94], [2.07, 8.76, 9.1], [4.13, 7.25, 9.16], [2.06, 5.84, 9.21], [0.0, 5.83, 11.24], [2.06, 10.21, 11.25], [4.13, 8.75, 11.2], [2.06, 8.76, 13.28], [0.0, 7.3, 13.28], [2.06, 5.84, 13.28], [0.0, 5.84, 15.34], [2.06, 10.22, 15.34], [0.0, 8.76, 15.34], [2.06, 8.76, 17.41], [0.0, 7.3, 17.41], [2.06, 5.84, 17.41], [0.0, 5.84, 19.47], [2.06, 10.22, 19.47], [0.0, 8.76, 19.47], [2.06, 8.76, 21.54], [0.0, 7.3, 21.54], [2.06, 5.84, 21.54], [0.0, 5.83, 23.61], [2.07, 10.2, 23.6], [4.13, 8.74, 23.61], [2.07, 8.74, 25.67], [0.0, 7.24, 25.66], [2.07, 5.82, 25.7], [0.0, 5.81, 27.83], [2.07, 10.24, 27.67], [4.13, 8.72, 27.7], [0.01, 7.07, 50.77], [2.08, 1.94, 50.57], [0.01, 4.91, 50.18], [0.01, 11.07, 50.14], [2.07, 7.65, 50.02], [2.07, 9.99, 49.87], [2.07, 5.49, 49.54], [0.01, 4.2, 48.12], [0.01, 11.37, 47.96], [0.01, 2.05, 47.78], [2.07, 10.27, 47.52], [2.07, 4.9, 47.35], [0.01, 7.79, 47.4], [2.07, 2.46, 46.81], [2.07, 10.32, 45.31], [0.01, 4.98, 44.7], [2.07, 7.96, 44.72], [2.07, 2.41, 44.59], [0.01, 10.75, 44.32], [0.01, 1.4, 44.28], [0.01, 8.62, 43.91], [2.07, 7.27, 42.57], [2.07, 2.82, 42.19], [2.07, 5.14, 42.16], [0.01, 1.8, 41.89], [0.01, 7.93, 41.77], [2.07, 10.91, 41.78], [0.01, 5.58, 41.17], [0.01, 1.77, 39.67], [2.08, 8.11, 39.06], [0.01, 11.09, 39.08], [0.01, 5.54, 38.95], [2.07, 2.2, 38.68], [2.07, 4.52, 38.64], [2.07, 0.07, 38.27], [0.01, 10.4, 36.93], [0.01, 5.94, 36.55], [0.01, 8.27, 36.52], [2.07, 4.93, 36.25], [2.07, 11.06, 36.13], [0.01, 2.36, 36.14], [2.07, 8.71, 35.53], [2.07, 4.94, 33.99], [0.01, 11.21, 33.33], [2.07, 2.32, 33.36], [2.07, 8.69, 33.3], [0.01, 5.28, 33.06], [0.01, 7.59, 32.93], [0.01, 3.13, 32.65], [2.07, 1.77, 31.17], [2.07, 8.99, 31.06], [2.07, 11.24, 30.52], [0.01, 8.07, 30.64], [0.01, 2.47, 30.51], [2.07, 5.49, 30.18], [0.01, 0.27, 29.74]], "largest_force_eV_per_A": 0.029}, "notes_on_the_results": {"warnings": ["Alone, the slab of TiCoSb has states deep in its gap, as a face that isn't fully reconstructed does. Its bare levels, the dipole and the work may therefore be far from a real surface's, and so may the line-up where the crystals hardly bond.", "The slab of Gd₃BiO₃ carries a field, by which its levels are put 0.28 eV higher at the interface than in its middle. The values are less sure for that.", "The joined cell has next to no gap in r²SCAN, so the offsets depend on how the states there are filled."]}, "run_times": ["structure search with the learned potential PET-MAD and D3 (122 atoms): 192 s on 16 vCPUs (AMD EPYC).", "r²SCAN+rVV10 potentials and edges of a bulk crystal in our DFT code (3 atoms): 10 s on 16 vCPUs (Intel Xeon).", "HSE06 band edges of a bulk crystal in our DFT code (3 atoms): 9 s on 16 vCPUs (AMD EPYC).", "r²SCAN+rVV10 potentials and edges of a bulk crystal in our DFT code (14 atoms): 13 s on 16 vCPUs (Intel Xeon).", "HSE06 band edges of a bulk crystal in our DFT code (14 atoms): 165 s on 16 vCPUs (Intel Xeon).", "r²SCAN+rVV10 relaxation of a slab in our DFT code, 2 runs (56 to 122 atoms): 372 to 4,385 s each on 16 vCPUs (AMD EPYC).", "r²SCAN+rVV10 single point of a slab in our DFT code, 2 runs (56 to 122 atoms): 122 to 1,485 s each on 16 vCPUs (AMD EPYC).", "r²SCAN+rVV10 relaxation of a slab in our DFT code (66 atoms): 125 s on 16 vCPUs (AMD EPYC).", "r²SCAN+rVV10 single point of a slab in our DFT code (66 atoms): 50 s on 16 vCPUs (AMD EPYC)."]}